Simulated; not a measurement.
{"formula": "La3O4Br", "space_group": "Cmcm", "property": "effective masses", "method": {"name": "r²SCAN without spin–orbit coupling or phonons, as the bare bands' conductivity masses, averaged over each edge's carriers at 300 K", "program": "The DFT code and BoltzTraP2 26.3.1", "known_error": "We have no test on bands as narrow as its holes', whose masses depend strongly on the functional, and whose real carriers often hop as small polarons, while in our tests the electrons' masses of 12 semiconductors were 8% off HSE06's."}, "notes": ["A carrier's mass is the harmonic mean over directions.", "The distance to the next band is the least at one k-point, among the states within 0.1 eV of the edge.", "The remaining notes are on the crystal's structure and ground state.", "The gap in r²SCAN is typically 20 to 30% too narrow, by our tests."], "structure": {"cell": {"a": 4.271, "b": 12.585, "c": 12.399}, "sites": [["La", "4c", 0, 0.3796, 0.25], ["La", "8f", 0, 0.321, 0.6013], ["O", "4c", 0, 0.5634, 0.25], ["O", "4c", 0, 0.7995, 0.25], ["O", "8f", 0, 0.2674, 0.0899], ["Br", "4a", 0, 0, 0]], "relaxed_in": "r²SCAN", "starting_structure": "a guess, made by putting other elements into another crystal's structure, and relaxing or resizing it with learned potentials"}, "values": {"electron_mass_mₑ": 0.71, "electron_masses_by_direction_mₑ": {"along a": 0.49, "along c": 0.81, "along b": 1.0}, "electron_density_of_states_mass_mₑ": 1.0, "effective_density_of_conduction_states_at_300_K_per_cm3": 2.7e+19, "conduction_bottom_at": "Γ", "distance_to_the_next_conduction_band_eV": 0.21, "hole_mass_mₑ": 4.5, "hole_masses_by_direction_mₑ": {"along b": 3.0, "along c": 4.0, "along a": 12}, "hole_density_of_states_mass_mₑ": 5.7, "effective_density_of_valence_states_at_300_K_per_cm3": 3.4e+20, "valence_top_at": "Γ", "distance_to_the_next_valence_band_eV": 0.0}, "ground_state": {"method": "r²SCAN", "program": "dft", "energy_above_hull_meV_per_atom": 0, "magnetic_order": "none"}, "run_times": {"this_property": ["r²SCAN single point with band energies, 6 runs (16 atoms, 40 k-points): from 4 s (bands at 38 k-points) to 58 s (bands at 320 k-points) on 16 vCPUs, summing to 3.0 min.", "r²SCAN single point with band energies (16 atoms, 40 k-points, bands at 1 k-point): 12 s on 4 vCPUs (Intel Xeon).", "BoltzTraP2, band interpolation and Boltzmann transport (16 atoms, 9 bands, 511 irreducible k-points): 21 s on 4 vCPUs (AMD EPYC).", "Together these used 49 vCPU-minutes."]}}